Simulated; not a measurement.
{"formula": "Hf4Ru3Rh", "space_group": "I4/mmm", "property": "orbital make-up of the electronic states", "method": {"name": "r²SCAN, with Löwdin's projections of the states", "program": "our DFT code", "known_error": "In our tests on 61 crystals, our DFT code and VASP agreed within 0.05 eV on a centre and 1 point on a share nine times in ten, but another choice of orbitals often changes a share by 10 to 60% of itself, and typically moves a centre by 0.1 eV, or by 0.3 for an early metal's d and 0.7 for a metal's p."}, "notes": ["Our DFT code projects the states on free atoms' orbitals, made orthogonal by Löwdin's method, and our own script averages over energy, so counts and shares are approximate.", "A shell's centre is the mean energy of the middle 80% of its filled states, over all its element's atoms, and its marks are the means around their 10% and 90% points. Its count includes its share of the bonds, so a formally empty shell has one too.", "Energies are from the Fermi level, and states are counted down to −12 eV, or −17 for Hf 5d. A shell may have gaps between its marks, so its centre is a mean and needn't be a level. Weight in a distant band can pull a mark far out, and the centre too.", "Densities of states are of both spins, and are converged to about 5%, except beside narrow peaks and in dips. Those at the Fermi level are averaged over about 0.1 eV, so beside a steep edge they take in its tail.", "The rest of the states lies in shells that aren't named, such as most elements' outer s, or in no orbital, as between the atoms. Most metals' empty p shells aren't projected on, so their neighbours' counts and shares take in part of that weight.", "These states are calculated without spin–orbit coupling, which would split Hf 5d."], "structure": {"cell": {"a": 4.581, "c": 12.91}, "sites": [["Hf", "8g", 0, 0.5, 0.1254], ["Ru", "2a", 0, 0, 0], ["Ru", "4e", 0, 0, 0.2502], ["Rh", "2b", 0, 0, 0.5]], "relaxed_in": "r²SCAN", "starting_structure": "a guess, made by putting other elements into another crystal's structure, and relaxing or resizing it with learned potentials"}, "values": {"filled_shells": {"Hf 5d": {"electrons_per_atom": 2.8, "centre_eV": -3.34, "lower_mark_eV": -5.1, "upper_mark_eV": -1.3}, "Ru 4d": {"electrons_per_atom": 7.4, "centre_eV": -3.08, "lower_mark_eV": -4.7, "upper_mark_eV": -1.8}, "Rh 4d": {"electrons_per_atom": 8.3, "centre_eV": -3.64, "lower_mark_eV": -5.0, "upper_mark_eV": -1.9}}, "states_at_the_fermi_level_per_eV_per_atom": 0.49, "mean_states_per_eV_per_atom_in_ranges_from_the_fermi_level": {"−1.5 to 0 eV": 0.28, "−0.3 to 0 eV": 0.38, "0 to 0.3 eV": 0.57, "0 to 1.5 eV": 0.96}, "shares_at_the_fermi_level_percent": {"Hf 5d": 40, "Ru 4d": 28, "Rh 4d": 20, "the rest": 11}, "states_at_the_fermi_level_per_eV_per_atom_of_its_element": {"Hf 5d": 0.39, "Ru 4d": 0.37, "Rh 4d": 0.79}}, "ground_state": {"method": "r²SCAN", "program": "our DFT code", "energy_above_hull_meV_per_atom": 27, "magnetic_order": "none"}, "notes_on_the_results": {"notes": ["Within 1.5 eV of the Fermi level the density of states, per eV and atom and averaged over about 0.1 eV, is highest (1.39) at the upper end of that range. Within 1.5 eV of the Fermi level it is lowest (0.18) at −0.50 eV."]}, "run_times": {"this_property": ["Our DFT code, r²SCAN single point with density of states (8 atoms, 8×8×8 k-mesh, 15×15×15 k-mesh for the density of states): 23 s on 16 vCPUs (AMD EPYC)."]}}